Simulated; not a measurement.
{"material": "Pm-3m LaSn₃(110) on F-43m BAs(110)", "family": "metals on semiconductors and insulators", "design": {"substrate": "BAs", "film": "LaSn3", "fit": 1}, "method": "One abrupt interface between two stoichiometric slabs in vacuum, at 0 K, with the film strained to the substrate. Indices are on the axes of each space group's standard setting. Each crystal was relaxed beforehand in r²SCAN+rVV10 in VASP. The learned potential PET-MAD ranked its faces and endings, and with D3 chose the arrangement, and but for magnetic metals and some other magnets set the film's thinning and inner displacements and each slab's far face, which DFT holds as they are. r²SCAN+rVV10 in our DFT code (PAW, 480 eV, dipole correction) relaxed up to 6 Å on each side of the interface, and the same atoms of each slab alone, for up to three pairs of endings. The values are those of the pair with the highest work of separation less the cost of its two cuts, which is the potential's less what the bare slabs gain in DFT. Band edges are those of the unstrained bulk crystals in HSE06, plus any spin–orbit shift from r²SCAN in VASP, lined up by the atoms' potentials in each slab's middle, and followed to the interface along any field there.", "check_against_measurements": {"summary": "The barriers were compared with published measurements on 249 pairs, whatever face was measured and with a pair's two barriers related by its measured gap, and were 0.45 eV off for electrons and 0.53 for holes (root mean square), with the largest misses on wide gaps. Their differences between two substrates under one metal beat predicting none, though for electrons only narrowly without the gaps of over 5 eV, but those between two metals on one substrate didn't: they were 0.44 eV off against 0.38, though 70% of those measured at 0.2 eV or more had the right sign. The works were compared with those of 62 pairs, mostly from liquid drops on ceramics or glass and then raised by 28% (the median by which the solid metals' calculated surface energies exceed their liquids' measured surface tensions), and were 0.76 J/m² too high on average, most of all on nitrides, SiC and diamond, and their differences were worse than predicting none (1.04 against 0.54 J/m²). The dipole is unchecked. Where two metals' barriers were calculated to differ by 0.65 eV or more, the measured difference was typically a third of that, so a ranking of metals is the calculation's, and may not hold in real contacts. The 25 electron barriers that were calculated at 0.6 eV or less, with 1.5 eV or more for holes, were 0.5 eV too low on average. About a fifth of the library was added after this comparison: most of its magnets, ordered alloys and semimetals, every crystal of over 24 atoms, and those with Pr, Nd or a noble gas. Eleven electron barriers with those metals, seven of them Cr's, were then 0.77 eV off, or 0.43 without Cr on BN, which was 2.2 eV too low. Three more were stopped unfinished.", "properties": {"electron barrier": {"bar": "missed, with an error in a change of substrate of 0.63 eV, against a bar of 0.40 and 1.31 for predicting no change", "least_change_taken_as_resolved": "0.65 eV"}, "hole barrier": {"bar": "missed, with an error in a change of substrate of 0.80 eV, against a bar of 0.40 and 1.71 for predicting no change", "least_change_taken_as_resolved": "0.8 eV"}}, "failed": {"a barrier's change between two metals on one substrate": "an error of 0.44 eV, against a bar of 0.40 and 0.38 for predicting no change", "work of separation": "an error in a change of 1.04 J/m², against a bar of 0.45 and 0.54 for predicting no change"}}, "known_limit": "Against measurements of liquid metals on crystals with a gap, this method's works of separation did worse than predicting no change. They are those of ideal, clean faces, and can be many times the measured ones, above all on diamond, SiC and nitrides. Our DFT code often warns that a k-mesh, which is shifted off Γ, lacks the crystal's symmetry. For 107 bulk crystals with that warning, the HSE06 gaps were within 0.1 eV of VASP's. Its effect on the slabs is untested.", "warnings": ["Nothing tests how far the two crystals would react in time, or whether this interface could be grown. Other faces, endings or oxygen contents can give very different values."], "caution": "Some of these results are doubtful; see the notes after them.", "substrate": {"formula": "BAs", "space_group": "F-43m", "lattice_lengths_A": [4.78, 4.78, 4.78], "face": "(110)", "cells_in_the_ending": 1, "outer_planes_before_relaxing": "BAs, BAs at 1.7 Å", "on_the_relaxed_bare_face": "each element's outermost atom lies at a depth of 0.0 Å for As and 0.5 Å for B", "hse06_gap_eV": 1.75, "r2scan_rvv10_gap_without_spin_orbit_coupling_eV": 1.34, "spin_orbit_coupling_included": true, "bare_ionisation_energy_eV": 5.45, "bare_electron_affinity_eV": 3.69}, "film": {"formula": "LaSn3", "space_group": "Pm-3m", "lattice_lengths_A": [4.781, 4.781, 4.781], "face": "(110)", "cells_in_the_ending": 1, "outer_planes_before_relaxing": "LaSn, Sn₂ at 1.7 Å", "on_the_relaxed_bare_face": "each element's outermost atom lies at a depth of 0.0 Å for Sn and 0.3 Å for La", "note": "The lattice lengths are the unstrained crystal's, and the bare levels the strained film's.", "bare_work_function_eV": 3.34}, "fit": "1 cell of LaSn₃(110) on 2 of BAs(110), with [001] along [001], in 32.3 Å² and 72 atoms; the film is strained by +0.0% and +0.0% in the plane and +0.3% along its normal", "values": {"electron_barrier_eV": 1.39, "hole_barrier_eV": 0.36, "work_of_separation_J_per_m2": 1.76, "shortest_distance_across_A": 2.63, "interface_dipole_eV": -1.75}, "standard_errors": {}, "definitions": {"electron_barrier_eV": "The substrate's conduction edge less the Fermi level.", "hole_barrier_eV": "The Fermi level less the substrate's valence edge.", "work_of_separation_J_per_m2": "The energy to part the interface into two relaxed slabs, with the film still strained.", "shortest_distance_across_A": "The shortest distance between an atom of the substrate and one of the film.", "interface_dipole_eV": "How far joining raises the film's levels against the substrate's, from where a common vacuum level puts them."}, "search": ["the learned potential PET-MAD, with D3's dispersion, relaxed 30 placings of 3 pairs of endings, and has a work of separation of 1.87 J/m² for this one", "BAs ends, before relaxing and in one cell of its face, in BAs, BAs at 1.7 Å", "LaSn₃ ends, before relaxing and in one cell of its face, in LaSn, Sn₂ at 1.7 Å"], "other_endings": ["in the same DFT with LaSn₃ ending in Sn₂, LaSn at 1.7 Å, which ranks 0.31 J/m² behind: electron barrier 1.51 eV, hole barrier 0.25 eV, dipole −0.98 eV and work of separation 1.47 J/m², with a bare work function of 4.22 eV for LaSn₃ and Sn–B nearest across (its joined cell's furthest atom, of Sn, moved 0.26 Å; less sure, for charge in r²SCAN's own bands and states deep in a bare slab's gap)", "in the same DFT with LaSn₃ ending in Sn, LaSn at 1.7 Å (the cut goes through a plane of Sn₂, and leaves it partly filled, with Sn), which ranks 0.54 J/m² behind: electron barrier 1.39 eV, hole barrier 0.36 eV, dipole −0.93 eV and work of separation 1.25 J/m², with a bare work function of 4.15 eV for LaSn₃ and Sn–B nearest across (its joined cell's furthest atom, of Sn, moved 0.54 Å; less sure, for states deep in a bare slab's gap)"], "bonding": "shortest distance across 2.63 Å (Sn–B, the film's atom first); contacts within 1.17 times their covalent radii and 0.7 Å of both atoms' shortest: Sn–As 3.1 per nm² at 2.77 Å, La–B 6.2 per nm² at 2.96 Å, La–As 6.2 per nm² at 3.01–3.21 Å", "structure": {"cell_A": [[0.0, 4.78, 0.0], [-6.761, 0.0, 0.0], [0.0, 0.0, 50.4]], "symbols": "B As B As B As B As B As B As B As B As B As B As B As B As B As B As B As B As B As B As B As B As B As B As B As B As B As B As B As B As Sn Sn La Sn Sn Sn La Sn Sn Sn La Sn Sn Sn La Sn", "substrate_atoms": 56, "positions_from_the_learned_potential_A": [[-1.69, 2.12, 7.97], [-3.38, 1.12, 7.44], [-3.38, 4.78, 9.27], [-1.69, 3.61, 9.28], [-1.69, 2.38, 10.99], [-3.38, 1.19, 10.97], [-3.38, 0.0, 12.66], [-1.69, 3.59, 12.66], [-1.69, 2.39, 14.35], [-3.38, 1.2, 14.35], [-3.38, 0.0, 16.04], [-1.69, 3.59, 16.04], [-1.69, 2.39, 17.73], [-3.38, 1.2, 17.73], [-3.38, 4.78, 19.42], [-1.69, 3.59, 19.42], [-1.69, 2.39, 21.11], [-3.38, 1.2, 21.11], [-3.38, 0.0, 22.8], [-1.69, 3.59, 22.8], [-1.69, 2.39, 24.49], [-3.38, 1.2, 24.49], [-3.39, 4.77, 26.17], [-1.69, 3.59, 26.16], [-1.69, 2.36, 27.79], [-3.37, 1.18, 27.87], [-3.3, 4.76, 29.53], [-1.69, 3.47, 29.5], [-5.07, 2.12, 7.97], [-0.0, 1.12, 7.44], [-0.0, 4.78, 9.27], [-5.07, 3.61, 9.28], [-5.07, 2.38, 10.99], [-6.76, 1.19, 10.97], [0.0, 0.0, 12.66], [-5.07, 3.59, 12.66], [-5.07, 2.39, 14.35], [0.0, 1.2, 14.35], [0.0, 0.0, 16.04], [-5.07, 3.59, 16.04], [-5.07, 2.39, 17.73], [0.0, 1.2, 17.73], [0.0, 4.78, 19.42], [-5.07, 3.59, 19.42], [-5.07, 2.39, 21.11], [0.0, 1.2, 21.11], [0.0, 0.0, 22.8], [-5.07, 3.59, 22.8], [-5.07, 2.39, 24.49], [0.0, 1.2, 24.49], [-6.75, 4.77, 26.17], [-5.07, 3.58, 26.19], [-5.07, 2.4, 27.91], [-0.01, 1.19, 27.87], [-0.08, 4.75, 29.53], [-5.07, 3.59, 29.66], [-3.63, 3.52, 42.96], [-6.52, 3.53, 42.96], [-1.7, 1.13, 41.42], [-5.08, 1.13, 41.56], [-0.04, 3.52, 39.74], [-3.35, 3.52, 39.74], [-5.08, 1.13, 38.11], [-1.7, 1.13, 38.11], [-3.39, 3.52, 36.41], [-0.01, 3.52, 36.42], [-1.71, 1.12, 34.78], [-5.08, 1.15, 34.82], [-6.75, 3.52, 33.24], [-3.41, 3.51, 33.24], [-5.08, 1.11, 31.59], [-1.7, 1.27, 31.2]], "relaxed_positions_A": [[-1.69, 2.12, 7.97], [-3.38, 1.12, 7.44], [-3.38, 4.78, 9.27], [-1.69, 3.61, 9.28], [-1.69, 2.38, 10.99], [-3.38, 1.19, 10.97], [-3.38, 0.0, 12.66], [-1.69, 3.59, 12.66], [-1.69, 2.39, 14.35], [-3.38, 1.2, 14.35], [-3.38, 0.0, 16.04], [-1.69, 3.59, 16.04], [-1.69, 2.39, 17.73], [-3.38, 1.2, 17.73], [-3.38, 4.78, 19.42], [-1.69, 3.59, 19.42], [-1.69, 2.39, 21.11], [-3.38, 1.2, 21.11], [-3.38, 0.0, 22.8], [-1.69, 3.59, 22.8], [-1.69, 2.39, 24.49], [-3.38, 1.2, 24.49], [-3.39, 4.78, 26.18], [-1.69, 3.59, 26.17], [-1.69, 2.36, 27.8], [-3.38, 1.19, 27.88], [-3.3, 4.77, 29.57], [-1.69, 3.49, 29.5], [-5.07, 2.12, 7.97], [-0.0, 1.12, 7.44], [-0.0, 4.78, 9.27], [-5.07, 3.61, 9.28], [-5.07, 2.38, 10.99], [-6.76, 1.19, 10.97], [0.0, 0.0, 12.66], [-5.07, 3.59, 12.66], [-5.07, 2.39, 14.35], [0.0, 1.2, 14.35], [0.0, 0.0, 16.04], [-5.07, 3.59, 16.04], [-5.07, 2.39, 17.73], [0.0, 1.2, 17.73], [0.0, 4.78, 19.42], [-5.07, 3.59, 19.42], [-5.07, 2.39, 21.11], [0.0, 1.2, 21.11], [0.0, 0.0, 22.8], [-5.07, 3.59, 22.8], [-5.07, 2.39, 24.49], [0.0, 1.2, 24.49], [-6.75, 4.78, 26.18], [-5.07, 3.58, 26.19], [-5.07, 2.41, 27.9], [-0.01, 1.19, 27.88], [-0.08, 4.77, 29.57], [-5.07, 3.58, 29.7], [-3.63, 3.45, 43.17], [-6.51, 3.46, 43.17], [-1.69, 1.06, 41.63], [-5.07, 1.06, 41.77], [-0.03, 3.45, 39.95], [-3.35, 3.45, 39.95], [-5.07, 1.06, 38.32], [-1.69, 1.06, 38.32], [-3.39, 3.45, 36.62], [-0.01, 3.45, 36.63], [-1.69, 1.04, 34.93], [-5.08, 1.12, 34.98], [-6.71, 3.44, 33.36], [-3.44, 3.44, 33.36], [-5.07, 1.06, 31.69], [-1.69, 1.3, 31.19]], "largest_force_eV_per_A": 0.017}, "notes_on_the_results": {"warnings": ["Alone, the slab of BAs has states deep in its gap, as a face that isn't fully reconstructed does. Its bare levels, the dipole and the work may therefore be far from a real surface's, and so may the line-up where the crystals hardly bond."]}, "run_times": ["structure search with the learned potential PET-MAD and D3 (72 atoms): 150 s on 16 vCPUs (AMD EPYC).", "r²SCAN+rVV10 potentials and edges of a bulk crystal in our DFT code (2 atoms): 4 s on 16 vCPUs (AMD EPYC).", "HSE06 band edges of a bulk crystal in our DFT code (2 atoms): 8 s on 16 vCPUs (Intel Xeon).", "r²SCAN+rVV10 relaxation of a slab in our DFT code, 7 runs (16 to 72 atoms): 48 to 328 s each on 16 vCPUs (AMD EPYC, Intel Xeon).", "r²SCAN+rVV10 single point of a slab in our DFT code, 7 runs (16 to 72 atoms): 29 to 221 s each on 16 vCPUs (Intel Xeon)."]}